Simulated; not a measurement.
{"film": "amorphous In–Hf–Zn oxide (In:Hf:Zn = 3:1:2)", "defect": "an oxygen vacancy", "series": "Oxygen vacancies in amorphous In–Hf–Zn oxide (In:Hf:Zn = 3:1:2), from site to site", "method": "Plane-wave PAW DFT in our DFT code, at the one k-point (¼, ¼, ¼) and at the film's own fixed lattice. r²SCAN found the structures, with the middle of a smooth cutoff at 330 eV in the searches and then at 540 eV. HSE06, DD-PBE0 and HISS are single points at those structures, at 510 eV. DD-PBE0 has 1/ε∞ = 0.251 of exact exchange, by the film's calculated ε∞, and HISS is a double range-separated hybrid. An even number of electrons was relaxed without spin, and then tested for a lower magnetic state in r²SCAN, but in the hybrids only at saddles with a narrow gap. \"HSE06, relaxed\" is no single point, but has each structure converged again in HSE06. At each charge DFT relaxed starting structures about the site, and for a full shell that stayed there a learned potential proposed more. The lowest form at the site was taken, which needn't be the lowest in the cell. Where hops were searched, it then settled, step by step, into any lower minimum that it reaches with its electrons kept, either over less than 0.2 eV or, if that minimum is no hop away, by a way no higher than its lowest hop. Values are for the settled form unless they say otherwise. A vacancy lies at that O site of the perfect film which is left over when all O are matched to those by the least movement, so it can move while trapped electrons stay on some of the same metals. An ionised one often settles at another site, and its main level then includes that move. Annealing, which wasn't done, would let an ionised one find lower sites and the glass close up further about it, and so raise its levels. Where no other start held two electrons, some moved metals or an O by 1 to 3 Å to make room for them, and how fast such a form arises is unknown. A hop moves an O or H by over 1.5 Å to another site, or changes what an H is bonded to. It keeps any trapped electrons at every minimum and saddle on its way, and in r²SCAN has a barrier back of at least 0.15 eV. Its barrier is r²SCAN's highest saddle over the start, with no zero-point energy or correction for images. Where it has several, those within 0.1 eV of that one were tested too, and some lower ones, as where its prefactor is large. Its rate adds the waiting time over any of them that lengthens the wait by a quarter or more in some method. An untested one may still be the slowest. A rate is along that one way, and counts no time in any minimum but the start. A hop's end may fall further. A single hop may be undone, so these aren't the activation energies of diffusion. Climbing-image nudged elastic bands (NEBs) ran towards the likeliest neighbouring minima. A saddle was sought at each hump, and any that converged was relaxed down both sides, until saddles, or NEBs with no hump, joined the two ends, or a few rounds had run. The lowest hops found are given, with each sort of end in turn. Rates are from harmonic transition-state theory with quantum modes and no thermal expansion, times Skodje and Truhlar's tunnelling factor for a parabolic barrier. A prefactor is one saddle's rate divided by exp(−barrier/kT), so it includes the zero-point energy, which the barrier leaves out. Every method's rate has r²SCAN's prefactor, in which any other mode within 15 cm⁻¹ of zero counts as 15. The modes are the whole cell's, at the lower cutoff. Structures and charges are r²SCAN's. A metal counts as bonded to O and to H within 2.65 and 2.45 Å for In, 2.75 and 2.45 Å for Hf and 2.5 and 2.25 Å for Zn. A bond to O is broken or made if it passes that by 0.15 Å on both sides. Coordinates are in Å from the O, the vacant site, the H or the middle of two H.", "film's_making": "The film is modelled by 6 cubic and periodic cells of 145 atoms, with no surface and no hydrogen of their own. They're fully oxidised (In at +3, Hf at +4, Zn at +2), so no cation dopes them, and they have no carriers. A learned potential cooled each from a melt, at 30 K/ps from 1,900 to 700 K, at no pressure. Its cations began mixed at random, and cells so small can't show whether they would separate. 1 more of this film's cells was dropped for beginning to crystallise. r²SCAN relaxed the cells to zero pressure, though a cube keeps a shear stress, mostly of 1 to 2 GPa, and aged them: it put a vacancy (neutral, and +2) or a proton at each O, or a hydride beside each metal atom, relaxed, undid that and relaxed again, and kept forms that were over 0.04 eV lower with no O–O or metal–metal bond. A wider search can still find lower ones. A sputtered or ALD film isn't made so, and its structure may differ.", "known_errors": "A random sample of defects was repeated, across some tens of amorphous oxides of In or Sn with various other cations. At the same structures, 55 r²SCAN barriers differed in VASP by 0.04 eV (root mean square; 5% of their mean). Against the RPA at the same structures, 227 barriers differed by 14% of their mean in r²SCAN, 8% in HSE06, 7% in DD-PBE0 and 18% in HISS (root mean squares). On average r²SCAN's were 7% lower, and HISS's 7% higher. The following tests are of the same methods in amorphous In–Ga–Zn oxides, and not in this film. At 34 sites r²SCAN's search was repeated with twice the effort and another seed. Of their 50 lowest barriers, 37 stayed within 0.05 eV. The rest moved by a median of 24%, and three several-fold, mostly as the defect began in another form. At the full cutoff and with opposite finite differences, 12 hops' r²SCAN prefactors moved by 0.08 of a decade (root mean square; 20%), but the harmonic approximation itself wasn't tested. Converged again in cells eight times as large, in r²SCAN at the lower cutoff, 61 barriers moved by 0.10 eV (root mean square; 12% of their mean), and most where the defect rearranges the film widely. Nine more had saddles whose filled level lay over r²SCAN's conduction edge or within 0.3 eV of it, and at least four of those ionised. Even with their electrons kept at the defect, the nine fell by 25% on average (17% in HSE06 at those structures), and two by over 75%. ", "lab_check": "Nothing that this method gives for defects in this film has been checked against measurements. Against six measured amorphous oxides with Sn or Mg, HSE06's gaps were on average 31% too narrow, and HISS's and DD-PBE0's 12 and 15% off (root mean squares). What follows is of the same method in oxides of In, Ga and Zn alone. We found no measured barrier or rate that is known to be this defect's, so these values are unchecked. Models of films' anneals and transistors' drift that were built on like calculations have missed their tests against measurements.", "cell": {"atoms": "In30 Hf10 Zn20 O85", "side_Å": 12.27, "film's_density_g/cm³": 7.16}, "site": "cell 4, site 125 (Hf2), an O that was chosen at random, apart from its cell's others", "charges": [{"charge": "+2", "start": {"vacant_O_site_in_the_perfect_film,_which_isn't_the_chosen_one": {"its_metals_(and_how_many_O_each_has)": "Zn at 2.00 Å (4 O), Hf at 2.02 Å (6 O), In at 2.08 Å (6 O)", "Bader_charge_e": -1.31, "electron's_potential_energy_over_the_mean_at_O_eV": 0.48}}, "search": "10 relaxations at neighbouring places, 30 NEBs and 27 saddles", "hops": [{"hop": "the vacancy moves", "saddles_on_the_way": 2, "film's_change": {"furthest_move": "O by 2.21 Å", "move_over_0.5_Å": "10 O, 2 In and 1 Zn", "bonds_broken": "5 In–O, 1 Hf–O and 5 Zn–O", "bonds_made": "4 In–O, 1 Hf–O and 3 Zn–O"}, "saddle": {"its_unstable_mode_moves_most": "O", "moving_O's_metals": "In at 2.10 Å (5 O), In at 2.13 Å (6 O)", "atoms_within_3.5_Å_of_the_moving_O_xyz": "O 0.00 0.00 0.00; In 0.66 1.48 -1.34; In 0.69 -2.02 -0.09; O 1.15 -1.32 2.08; Hf 2.50 0.50 1.19; O -2.28 -0.10 1.82; O -0.60 2.86 -0.36; In -2.08 1.87 0.94; In -2.73 -1.06 -0.39; O 2.73 -1.14 -0.01; In -0.60 -0.62 2.88; O 0.77 -2.00 -2.34; O 2.18 2.34 -0.03; O -0.67 1.29 -2.93; O 1.45 1.88 2.44; O 2.13 0.71 -2.65", "imaginary_wavenumber_cm⁻¹": 132}, "end": {"metals_about_the_emptied_site": "In3"}, "end_over_the_start_eV": {"r²SCAN": 0.02, "HSE06": 0.09, "DD-PBE0": 0.09, "HISS": 0.12, "HSE06, relaxed": 0.07}, "barrier_eV": {"r²SCAN": 0.55, "HSE06": 0.67, "DD-PBE0": 0.67, "HISS": 0.85, "HSE06, relaxed": 0.67}, "barrier's_range_across_methods": {"eV": 0.31, "percent_of_their_mean": 45}, "repeats": [{"method": "Exact exchange with RPA correlation in our DFT code, on r²SCAN's orbitals, with a screening cutoff of 200 eV and at the same k-point and structures. The program warns of so coarse a mesh, but in one InGaZnO₄ cell a 2×2×2 one moved a level and two barriers by under 0.01 eV (about 1% of a barrier).", "barrier_eV": 0.55}], "zero-point_change_eV": -0.11, "other_saddles_that_slow_it": [{"over_r²SCAN's_highest_eV": {"r²SCAN": -0.28, "HSE06": -0.37, "DD-PBE0": -0.37, "HISS": -0.48}, "imaginary_wavenumber_cm⁻¹": 79, "zero-point_change_eV": -0.04, "prefactor_THz": {"100 °C": 33.0, "250 °C": 30.0, "400 °C": 29.0}}], "rates": {"100 °C": {"prefactor_THz": 2100.0, "log10_of_the_rate_per_second": {"r²SCAN": 7.9, "HSE06": 6.3, "DD-PBE0": 6.3, "HISS": 3.8, "HSE06, relaxed": 6.3}, "range_in_decades": 4.2}, "250 °C": {"prefactor_THz": 1500.0, "log10_of_the_rate_per_second": {"r²SCAN": 9.9, "HSE06": 8.7, "DD-PBE0": 8.7, "HISS": 6.9, "HSE06, relaxed": 8.7}, "range_in_decades": 2.9}, "400 °C": {"prefactor_THz": 1200.0, "log10_of_the_rate_per_second": {"r²SCAN": 10.9, "HSE06": 10.1, "DD-PBE0": 10.1, "HISS": 8.7, "HSE06, relaxed": 10.0}, "range_in_decades": 2.2}}, "notes": ["Its prefactor is unusually large, as the modes are much softer at the saddle. The harmonic rate may be too high.", "Its rates count the other saddle given too, while the barrier and the prefactor beside them are those of r²SCAN's highest alone. A height over it is from single points at both saddles, as the search left them, with spin tested only at a narrow gap. Relaxed HSE06 takes HSE06's."]}, {"hop": "the vacancy moves", "saddles_on_the_way": 2, "film's_change": {"furthest_move": "O by 2.56 Å", "move_over_0.5_Å": "14 O, 2 Zn, 1 Hf and 1 In", "bonds_broken": "8 In–O, 3 Hf–O and 5 Zn–O", "bonds_made": "4 In–O, 4 Hf–O and 5 Zn–O"}, "saddle": {"its_unstable_mode_moves_most": "O", "moving_O's_metals": "Zn at 1.96 Å (4 O), Hf at 1.99 Å (5 O), In at 2.20 Å (5 O)", "atoms_within_3.5_Å_of_the_moving_O_xyz": "O 0.00 0.00 0.00; Zn -0.07 -1.96 0.01; Hf 1.24 1.11 1.07; In -1.05 0.41 -1.88; O -1.64 -1.54 -1.38; O 0.06 0.79 2.69; O 2.23 1.61 -0.78; O -1.15 2.37 -1.28; O 1.62 -2.76 0.52; In 2.40 0.07 -2.21; Hf -2.17 0.81 2.38; O 0.54 0.06 -3.28; O 2.99 0.19 1.46; O -1.34 -3.04 1.01", "imaginary_wavenumber_cm⁻¹": 48}, "end": {"metals_about_the_emptied_site": "In2HfZn"}, "end_over_the_start_eV": {"r²SCAN": 0.99, "HSE06": 1.06, "DD-PBE0": 1.05, "HISS": 1.16, "HSE06, relaxed": 1.06}, "barrier_eV": {"r²SCAN": 1.36, "HSE06": 1.37, "DD-PBE0": 1.36, "HISS": 1.4, "HSE06, relaxed": 1.36}, "barrier's_range_across_methods": {"eV": 0.04, "percent_of_their_mean": 3}, "zero-point_change_eV": -0.08, "rates": {"100 °C": {"prefactor_THz": 750.0, "log10_of_the_rate_per_second": {"r²SCAN": -3.5, "HSE06": -3.6, "DD-PBE0": -3.5, "HISS": -4.0, "HSE06, relaxed": -3.5}, "range_in_decades": 0.5}, "250 °C": {"prefactor_THz": 600.0, "log10_of_the_rate_per_second": {"r²SCAN": 1.7, "HSE06": 1.6, "DD-PBE0": 1.7, "HISS": 1.3, "HSE06, relaxed": 1.7}, "range_in_decades": 0.4}, "400 °C": {"prefactor_THz": 540.0, "log10_of_the_rate_per_second": {"r²SCAN": 4.6, "HSE06": 4.5, "DD-PBE0": 4.6, "HISS": 4.3, "HSE06, relaxed": 4.5}, "range_in_decades": 0.3}}}, {"hop": "the vacancy moves", "saddles_on_the_way": 3, "film's_change": {"furthest_move": "O by 1.90 Å", "move_over_0.5_Å": "8 O", "bonds_broken": "6 In–O, 1 Hf–O and 3 Zn–O", "bonds_made": "4 In–O and 1 Zn–O"}, "saddle": {"its_unstable_mode_moves_most": "O", "moving_O's_metals": "Zn at 1.83 Å (4 O), Hf at 1.97 Å (6 O)", "atoms_within_3.5_Å_of_the_moving_O_xyz": "O 0.00 0.00 0.00; Zn -1.41 0.77 0.86; Hf -0.15 -1.35 -1.42; Zn 1.87 -1.40 1.07; O 1.97 -1.46 -0.90; O -0.10 0.12 -2.94; Zn 2.85 0.29 -0.73; O 2.63 0.42 1.31; In 0.44 2.03 -2.15; O -0.88 2.32 1.93; O -0.33 -3.18 -0.44; O -2.70 -0.74 1.74; O -3.04 1.40 0.10; O -2.11 -1.94 -1.80; O 0.89 -1.93 2.64; O 2.38 1.98 -1.43; In -1.23 -1.84 2.66", "imaginary_wavenumber_cm⁻¹": 143}, "end": {"metals_about_the_emptied_site": "InHfZn2"}, "end_over_the_start_eV": {"r²SCAN": 0.95, "HSE06": 1.1, "DD-PBE0": 1.1, "HISS": 1.27, "HSE06, relaxed": 1.1}, "barrier_eV": {"r²SCAN": 1.4, "HSE06": 1.51, "DD-PBE0": 1.52, "HISS": 1.66, "HSE06, relaxed": 1.51}, "barrier's_range_across_methods": {"eV": 0.25, "percent_of_their_mean": 17}, "zero-point_change_eV": -0.05, "rates": {"100 °C": {"prefactor_THz": 100.0, "log10_of_the_rate_per_second": {"r²SCAN": -4.9, "HSE06": -6.4, "DD-PBE0": -6.5, "HISS": -8.4, "HSE06, relaxed": -6.4}, "range_in_decades": 3.4}, "250 °C": {"prefactor_THz": 90.0, "log10_of_the_rate_per_second": {"r²SCAN": 0.4, "HSE06": -0.6, "DD-PBE0": -0.7, "HISS": -2.0, "HSE06, relaxed": -0.6}, "range_in_decades": 2.4}, "400 °C": {"prefactor_THz": 86.0, "log10_of_the_rate_per_second": {"r²SCAN": 3.4, "HSE06": 2.6, "DD-PBE0": 2.6, "HISS": 1.5, "HSE06, relaxed": 2.6}, "range_in_decades": 1.9}}}, {"hop": "the vacancy moves", "saddles_on_the_way": 1, "film's_change": {"furthest_move": "O by 2.22 Å", "move_over_0.5_Å": "12 O, 1 In, 1 Hf and 2 Zn", "bonds_broken": "7 In–O, 3 Hf–O and 5 Zn–O", "bonds_made": "4 In–O, 2 Hf–O and 4 Zn–O"}, "saddle": {"its_unstable_mode_moves_most": "O", "moving_O's_metals": "Hf at 2.05 Å (6 O), In at 2.23 Å (5 O), Zn at 2.23 Å (5 O), Zn at 2.25 Å (5 O)", "atoms_within_3.5_Å_of_the_moving_O_xyz": "O 0.00 0.00 0.00; Hf -0.32 -0.46 -1.97; In 1.89 1.10 0.40; Zn -1.13 1.34 1.39; Zn 1.17 -1.86 0.49; O 1.35 -1.78 -1.49; O 2.18 -0.59 1.58; O -2.56 -0.01 1.09; O 0.55 2.34 1.43; O -0.36 1.70 -2.24; O -2.14 -1.13 -1.57; In -1.62 -1.84 1.94; O 2.54 1.19 -1.59", "imaginary_wavenumber_cm⁻¹": 37}, "end": {"metals_about_the_emptied_site": "HfZn2"}, "end_over_the_start_eV": {"r²SCAN": 1.16, "HSE06": 1.35, "DD-PBE0": 1.35, "HISS": 1.55, "HSE06, relaxed": 1.36}, "barrier_eV": {"r²SCAN": 1.44, "HSE06": 1.55, "DD-PBE0": 1.56, "HISS": 1.77}, "barrier's_range_across_methods": {"eV": 0.33, "percent_of_their_mean": 21}, "zero-point_change_eV": -0.05, "rates": {"100 °C": {"prefactor_THz": 180.0, "log10_of_the_rate_per_second": {"r²SCAN": -5.2, "HSE06": -6.7, "DD-PBE0": -6.8, "HISS": -9.6}, "range_in_decades": 4.4}, "250 °C": {"prefactor_THz": 150.0, "log10_of_the_rate_per_second": {"r²SCAN": 0.3, "HSE06": -0.8, "DD-PBE0": -0.8, "HISS": -2.8}, "range_in_decades": 3.2}, "400 °C": {"prefactor_THz": 150.0, "log10_of_the_rate_per_second": {"r²SCAN": 3.4, "HSE06": 2.5, "DD-PBE0": 2.5, "HISS": 0.9}, "range_in_decades": 2.5}}, "notes": ["At the saddle, a run in relaxed HSE06 failed."]}]}], "note_on_the_runs": "A run of rough relaxations has up to four, with the time of all and the steps of the longest.", "run_times": ["rough r²SCAN relaxations of a search, in our DFT code, 3 runs (144 atoms): 528 to 903 s each on 4 vCPUs (Intel Xeon).", "rough r²SCAN bands, with their saddles and descents, in our DFT code, 30 runs (144 atoms): 165 to 4,529 s each on 4 vCPUs (AMD EPYC, Intel Xeon).", "r²SCAN saddle search and single point, in our DFT code, 4 runs (144 atoms): 388 to 747 s each on 8 vCPUs (Intel Xeon).", "single points in HSE06, DD-PBE0, HISS, with the search for lower states, in our DFT code, 8 runs (144 atoms): 44 to 69 s each on one H100.", "HSE06 saddle search and single point, in our DFT code, 3 runs (144 atoms): 28 to 35 s each on one H100.", "r²SCAN relaxation and single point, in our DFT code, 4 runs (144 atoms): 229 to 441 s each on 8 vCPUs (AMD EPYC, Intel Xeon).", "HSE06 relaxation and single point, in our DFT code, 4 runs (144 atoms): 21 to 30 s each on one H100.", "the whole cell's rough r²SCAN force constants, by finite differences, in our DFT code, 6 runs (144 atoms): 141 to 181 s each on one H100.", "single point with r²SCAN, then the RPA, in our DFT code, 2 runs (144 atoms): 72 to 79 s each on one H100.", "single points in r²SCAN, HSE06, DD-PBE0, HISS, with the search for lower states, in our DFT code, 2 runs (144 atoms): 45 to 47 s each on one H100."]}